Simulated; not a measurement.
{"formula": "Ba3Rh2RuO9", "space_group": "R3m", "property": "phonon spectrum", "method": {"name": "harmonic phonons by finite displacements in r²SCAN", "program": "Our DFT code for the forces and phonopy 4.13 for the interpolation, with our own scripts for the force constants and sums", "known_error": "In our tests of r²SCAN, 11 of 136 crystals with a measured structure had an imaginary mode, and in 7 crystals whose lowest mode was at 20i to 73i cm⁻¹, VASP's lay within 9 cm⁻¹ of it."}, "notes": ["The force constants are from frozen waves at 4 distinct wavevectors, on a superlattice that is at least 11 Å across. The softest waves were calculated again with more k-points.", "The electrons are smeared by 0.15 eV, which weakens any anomaly that comes from the Fermi surface.", "The zone's boundary is listed only where a wave doubles the cell.", "The k-points can move a metal's low modes far: in our tests a denser mesh raised one by half in one metal, and made a large imaginary one real in another.", "The spectrum is that of this magnetic state, and weak moments that the real metal lacks could hide an instability.", "The dispersion's lines are in the reciprocal axes of the conventional cell, and run from Γ up to the wave that doubles the primitive cell. A point with * is interpolated, which is least sure for the lowest branches, and can make a real mode imaginary.", "A negative frequency is an imaginary one.", "Wavevectors q are in the reciprocal axes of the conventional cell.", "The remaining notes are on the crystal's structure and ground state.", "r²SCAN can choose the wrong magnetic order, or give one to a crystal that really has none."], "caution": "Some of these results are doubtful; see the notes after them.", "values": {"has_imaginary_modes": true, "most_imaginary_frequency_cm-1": -28, "most_imaginary_at": "q = (0, 0, 3/2)", "highest_frequency_cm-1": 686, "optical_frequencies_at_gamma_cm-1": [40, 40, 71, 80, 85, 100, 100, 111, 111, 120, 120, 140, 197, 198, 198, 204, 224, 224, 257, 279, 279, 305, 307, 322, 322, 353, 353, 417, 417, 443, 448, 448, 503, 541, 541, 550, 550, 601, 623, 639, 639, 679], "frequencies_at_zone_boundary_cm-1": {"q = (0, 0, 3/2)": [-28, -28, 63, 63, 69, 75, 82, 88, 102, 102, 115, 115, 133, 133, 143, 158, 168, 168, 244, 244, 246, 281, 281, 286, 289, 317, 322, 322, 354, 354, 425, 425, 434, 434, 488, 513, 527, 527, 565, 565, 611, 616, 640, 640, 686], "q = (0, 1/2, 1)": [61, 65, 70, 74, 89, 92, 92, 95, 97, 107, 116, 139, 141, 154, 168, 171, 180, 198, 203, 234, 262, 267, 275, 279, 314, 316, 321, 347, 360, 379, 419, 425, 432, 456, 470, 482, 529, 561, 564, 570, 586, 610, 640, 653, 677], "q = (1/2, 0, 1/2)": [62, 63, 68, 69, 79, 80, 92, 97, 100, 100, 122, 123, 148, 162, 170, 174, 202, 207, 222, 224, 232, 256, 266, 285, 307, 319, 323, 348, 361, 380, 416, 438, 443, 448, 456, 485, 543, 549, 550, 569, 590, 620, 639, 657, 672]}, "dispersion_cm-1": {"(ζ, 0, 0)": {"ζ = 0": [0, 0, 0, 40, 40, 71, 80, 85, 100, 100, 111, 111, 120, 120, 140, 197, 198, 198, 204, 224, 224, 257, 279, 279, 305, 307, 322, 322, 353, 353, 417, 417, 443, 448, 448, 503, 541, 541, 550, 550, 601, 623, 639, 639, 679], "ζ = 3/4*": [54, 56, 65, 67, 76, 85, 93, 94, 101, 109, 111, 124, 125, 133, 143, 161, 185, 196, 234, 234, 244, 269, 271, 295, 305, 308, 322, 342, 351, 367, 419, 428, 442, 442, 472, 493, 532, 545, 560, 566, 593, 618, 639, 651, 681], "ζ = 1*": [-21, -21, 58, 58, 61, 78, 82, 99, 102, 102, 114, 114, 120, 126, 126, 175, 177, 177, 235, 239, 239, 280, 281, 281, 294, 316, 322, 322, 354, 354, 422, 422, 439, 439, 478, 509, 529, 529, 563, 563, 608, 619, 640, 640, 684], "ζ = 3/2": [61, 65, 70, 74, 89, 92, 92, 95, 97, 107, 116, 139, 141, 154, 168, 171, 180, 198, 203, 234, 262, 267, 275, 279, 314, 316, 321, 347, 360, 379, 419, 425, 432, 456, 470, 482, 529, 561, 564, 570, 586, 610, 640, 653, 677]}, "(ζ, ζ, 0)": {"ζ = 0": [0, 0, 0, 40, 40, 71, 80, 85, 100, 100, 111, 111, 120, 120, 140, 197, 198, 198, 204, 224, 224, 257, 279, 279, 305, 307, 322, 322, 353, 353, 417, 417, 443, 448, 448, 503, 541, 541, 550, 550, 601, 623, 639, 639, 679], "ζ = 1/3*": [63, 64, 66, 78, 85, 91, 93, 99, 103, 117, 126, 132, 140, 150, 159, 176, 191, 203, 221, 230, 247, 259, 275, 283, 304, 322, 336, 337, 369, 375, 419, 428, 438, 455, 463, 481, 543, 546, 565, 571, 578, 611, 647, 657, 672], "ζ = 1/2": [61, 65, 70, 74, 89, 92, 92, 95, 97, 107, 116, 139, 141, 154, 168, 171, 180, 198, 203, 234, 262, 267, 275, 279, 314, 316, 321, 347, 360, 379, 419, 425, 432, 456, 470, 482, 529, 561, 564, 570, 586, 610, 640, 653, 677]}, "(0, 0, ζ)": {"ζ = 0": [0, 0, 0, 40, 40, 71, 80, 85, 100, 100, 111, 111, 120, 120, 140, 197, 198, 198, 204, 224, 224, 257, 279, 279, 305, 307, 322, 322, 353, 353, 417, 417, 443, 448, 448, 503, 541, 541, 550, 550, 601, 623, 639, 639, 679], "ζ = 3/4*": [-12, -12, 51, 51, 52, 77, 82, 101, 101, 104, 111, 114, 114, 122, 122, 184, 184, 185, 224, 235, 235, 273, 280, 280, 299, 313, 322, 322, 354, 354, 420, 420, 443, 443, 467, 506, 532, 532, 560, 560, 605, 621, 639, 639, 683], "ζ = 3/2": [-28, -28, 63, 63, 69, 75, 82, 88, 102, 102, 115, 115, 133, 133, 143, 158, 168, 168, 244, 244, 246, 281, 281, 286, 289, 317, 322, 322, 354, 354, 425, 425, 434, 434, 488, 513, 527, 527, 565, 565, 611, 616, 640, 640, 686]}}, "density_of_states": {"bin_width_cm-1": 40, "percent_of_modes": [1, 10, 14, 7, 6, 7, 6, 6, 6, 3, 6, 5, 2, 6, 5, 3, 6, 0], "percent_imaginary": 0.1}, "mean_frequency_cm-1": null, "zero_point_energy_meV_per_atom": null, "vibrational_entropy_J_per_K_mol_atoms": null, "isochoric_heat_capacity_J_per_K_mol_atoms": null}, "structure": {"cell": {"a": 5.762, "c": 21.682}, "sites": [["Ba", "3a", 0, 0, 0], ["Ba", "3a", 0, 0, 0.2146], ["Ba", "3a", 0, 0, 0.4362], ["Rh", "3a", 0, 0, 0.7189], ["Rh", "3a", 0, 0, 0.835], ["Ru", "3a", 0, 0, 0.6018], ["O", "9b", 0.1567, 0.8433, 0.7776], ["O", "9b", 0.1636, 0.8364, 0.5535], ["O", "9b", 0.1779, 0.8221, 0.3258]], "relaxed_in": "r²SCAN", "starting_structure": "a guess, made by putting other elements into another crystal's structure, and relaxing or resizing it with learned potentials"}, "ground_state": {"method": "r²SCAN", "program": "our DFT code", "energy_above_hull_meV_per_atom": 0, "magnetic_order": "ferromagnetic", "kind_of_order_is_decided_in_this_method": false}, "notes_on_the_results": {"notes": ["There are imaginary modes at 1 of the 4 wavevectors that were calculated. The lowest calculated mode is 28i cm⁻¹ at q = (0, 0, 3/2). It has 42% of its kinetic energy on O, 24% on Ba, 17% on Rh and 17% on Ru, and moves the atoms mostly perpendicular to c. O moves furthest. So in r²SCAN the crystal would distort at 0 K, but that functional can invent such a mode in a magnetic metal. In our test it gave a stable ferromagnet (hcp Co) a mode of about 250i cm⁻¹ in two codes, where PBEsol has a real one at 266 cm⁻¹.", "The sums over the modes don't count as values, since they need every mode to be real. With every imaginary mode taken as a real one of the same size, the sums over the zone give a mean frequency of 303 cm⁻¹, a zero-point energy of 56.4 meV per atom, and at 298 K an entropy of 24.4 and a heat capacity of 20.2 J/(K·mol of atoms). The lowest gap in the spectrum runs from 380 to 416 cm⁻¹.", "It's calculated as a metal, without LO–TO splitting, so if the real crystal has a gap, the top of each band of modes may be too low.", "The forces are those of its calculated ferromagnetic order at 0 K.", "The remaining notes are on the crystal's structure and ground state.", "The magnetic order is undecided, since the lowest states are too close to rank with confidence.", "The Ru ions lie on a symmetry axis and, by a rough count from the net moment, may have their d level partly filled, and no run started from a Jahn–Teller distortion that alternates from ion to ion. So r²SCAN could have missed a gap that needs such a distortion, or an order of the orbitals or charges.", "Without a U, the gap in r²SCAN of a compound with moments on an open d shell can be several times too narrow.", "The ground state leaves out spin–orbit coupling, which is strong on Ru, and can change or remove the moments, and with them the order and any gap."]}, "run_times": {"this_property": ["Our DFT code, r²SCAN single point (15 atoms, 200 k-points, spin-polarised): 53 s on 4 vCPUs (AMD EPYC).", "Our DFT code, r²SCAN single point, 104 runs (spin-polarised): from 21 s (15 atoms, 200 k-points) to 5.0 min (30 atoms, 392 k-points) on 16 vCPUs (AMD EPYC), summing to 2.3 h.", "phonopy, phonon spectrum and thermal properties from given force constants (15 atoms): 2 s on 4 vCPUs (AMD EPYC).", "phonopy, phonon density of states from given force constants (15 atoms): 2 s on 4 vCPUs (AMD EPYC).", "phonopy, phonon dispersion from given force constants (15 atoms): 1 s on 4 vCPUs (AMD EPYC).", "Together these used 37 vCPU-hours."]}}